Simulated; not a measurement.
{"formula": "La3AuGa3Ge2", "space_group": "P-62m", "property": "Bader charges", "method": {"name": "r²SCAN, with Bader's analysis of the density", "program": "our DFT code", "known_error": "In our tests on over 100 crystals, our DFT code's and VASP's mean charges of an element differed by 0.01 e in the median, and by about 0.3 e at most, in perchlorates, where our DFT code's match a calculation with all the electrons."}, "notes": ["A Bader charge is not an oxidation state: in a salt it's usually smaller, and in an alloy it also counts how the atoms share the space.", "Our own script averages the atoms' charges, and gives any maximum of the density on a bond between two like atoms of a non-metal or metalloid to those atoms.", "Electrons between the atoms, as in an electride, count as an atom's unless the density has a maximum there.", "The values leave out spin–orbit coupling."], "structure": {"cell": {"a": 7.397, "c": 4.418}, "sites": [["La", "3f", 0.4111, 0, 0], ["Au", "1a", 0, 0, 0], ["Ga", "3g", 0.7685, 0, 0.5], ["Ge", "2d", "1/3", "2/3", 0.5]], "relaxed_in": "r²SCAN", "starting_structure": "a guess, made by putting other elements into a known structure and scaling its cell"}, "values": {"mean_charges_e": {"La": 1.4, "Au": -1.24, "Ga": -0.15, "Ge": -1.26}, "mean_basin_volumes_Å3": {"La": 23.0, "Au": 25.4, "Ga": 20.5, "Ge": 26.8}}, "ground_state": {"method": "r²SCAN", "program": "our DFT code", "energy_above_hull_meV_per_atom": 147, "magnetic_order": "none"}, "run_times": {"this_property": ["Our DFT code, r²SCAN single point with Bader charges (9 atoms, 539 k-points): 42 s on 4 vCPUs (AMD EPYC)."]}}